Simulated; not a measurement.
{"title": "Diffusion of Fe through ordered Ti₂CN, as an interstitial", "series": ["Fe in conducting nitrides, between the sites", "Guests in ordered Ti₂CN, between the sites"], "method": "Plane-wave PAW DFT in our DFT code, in a neutral periodic cell of the ideal crystal, of fixed size, at 0 K, with no zero-point energy or spin–orbit coupling. The learned potential PET-OMat-S 1.0 proposed starting structures, and gives none of the values. r²SCAN relaxed them with quicker settings: a 2×2×2 k-mesh, a smearing of 0.2 eV, coarser grids, larger cores for a host's late metals, and plane waves that fade out around 390 eV. r²SCAN's energies are single points at those structures, on a 6×6×6 mesh (interpolated from a coarser one) with that cutoff at 510 eV and a search for lower electronic and magnetic states, and are extrapolated from a smearing of 0.1 eV to none. PBEsol, RPBE and optB86b-vdW gave single points on the coarse mesh, with spin only where r²SCAN has moments and with those structures stretched to each one's own lattice, and take r²SCAN's correction for the mesh.", "search": "The potential found 14 forms and tried 43 paths between them. r²SCAN then made 8 relaxations, screened the saddles that could matter by single points, and made 6 climbing-image elastic bands, from bent starts. No saddle's vibrations were calculated. The search lets the guest push out a host atom that stays near, but adds no other defect to the ideal crystal. This is diffusion through the perfect lattice, while in a real film grain boundaries are often much faster.", "definitions": "The migration barrier is the highest saddle of the lowest path found on which the guest can travel without end, over the defect's lowest form. The highest saddle over the guest's own element is the solution energy plus the barrier. The guest comes from body-centred cubic Fe, whose atoms' moments, in μB, are 2.6 in r²SCAN, 2.1 in PBEsol, 2.2 in RPBE and 2.1 in optB86b-vdW. The host's formation energy takes its carbon from diamond. A relaxation volume is by how much the defect would swell the crystal at a fixed shape (which the bulk modulus also assumes), and directions are on the conventional cell's three axes.", "known_errors": "Interstitials' barriers in compounds haven't been checked against measurements. In tests, a final mesh 1.6 times as dense moved 9 barriers by 0.01 eV on average (0.4% of their size, and 0.03 eV at most), and 21 vacancies' formation energies by 0.03 eV on average (1.4% of their size, and 0.13 eV at most). Cells of twice the size moved 14 barriers by 0.09 eV on average (3.0% of their size, and 0.39 eV at most), and 12 vacancies' formation energies by 0.07 eV on average (2.3% of their size, and 0.29 eV at most). VASP in our DFT code's place moved 7 barriers by 0.01 eV on average (0.3% of their size, and 0.02 eV at most), and 4 vacancies' formation energies by 0.01 eV on average (0.3% of their size, and 0.02 eV at most). The search can miss a lower path or form. Of 53 routes that a test searched again, twice as hard and with other potentials, 4 ended with a saddle or a resting form over 0.1 eV lower, and 2 with one that much higher, by up to 23% of the barrier. ", "host": {"name": "ordered Ti₂CN", "structure": "rock salt with C and N in the γ-LiFeO₂ order, as a model of the random alloy", "space_group": "I4_1/amd (141)", "r²SCAN lattice constants, Å": [4.272, 4.272, 8.582], "r²SCAN bulk modulus, GPa": 280, "supercell": "128 sites, at least 12.08 Å from their images", "formation energy, eV per atom": {"r²SCAN": -1.54, "PBEsol": -1.47, "RPBE": -1.24, "optB86b-vdW": -1.49}, "r²SCAN mean Bader charges, e": {"Ti": 1.83, "C": -1.9, "N": -1.76}}, "values": {"migration barrier, eV": {"r²SCAN": 0.4, "PBEsol": 0.25, "RPBE": 0.3, "optB86b-vdW": 0.28}, "solution energy, eV": {"r²SCAN": 6.49, "PBEsol": 5.88, "RPBE": 5.81, "optB86b-vdW": 5.86}, "highest saddle over the guest's own element, eV": {"r²SCAN": 6.89, "PBEsol": 6.13, "RPBE": 6.11, "optB86b-vdW": 6.14}, "directions": "That barrier is for travel along [1 0 0] or any equivalent.", "migration barrier in all three dimensions, eV": {"r²SCAN": 1.06, "PBEsol": 0.97, "RPBE": 0.97, "optB86b-vdW": 0.94}, "agreement": "r²SCAN, PBEsol, RPBE and optB86b-vdW put the migration barrier from 0.25 to 0.40 eV, a spread of 38% of r²SCAN's value."}, "rates": {"about": "Each is log₁₀ of a rate in s⁻¹, as ν exp(−E/kT) with that functional's energy. ν is 4.4 THz, the frequency in a sine-shaped well of the limiting hop's r²SCAN height, length and mass. That leaves out the entropy and the number of equivalent hops, which can add two or more decades, and an error of 0.1 eV is 0.75 decades at 400 °C. Where the barrier is under a few kT, this law doesn't hold.", "one interstitial's passages over the highest saddle": {"100 °C": {"r²SCAN": 7.3, "PBEsol": 9.3, "RPBE": 8.5, "optB86b-vdW": 8.9}, "400 °C": {"r²SCAN": 9.7, "PBEsol": 10.8, "RPBE": 10.4, "optB86b-vdW": 10.6}, "800 °C": {"r²SCAN": 10.8, "PBEsol": 11.5, "RPBE": 11.2, "optB86b-vdW": 11.3}}}, "the lowest form, in r²SCAN": {"form": "The guest lies off the sites, 1.83 Å from the nearest.", "guest's nearest atoms' distances, Å": {"C": [1.91, 1.91], "N": [1.91, 1.91], "Ti": [2.17, 2.17, 2.2, 2.2]}, "guest's Bader charge, e": 0.49, "guest's Bader volume, Å³": 7.8, "guest's moment, μB": 1.5, "relaxation volume, Å³": 17.3, "guest's moment in the other methods, μB": {"PBEsol": 0.0, "RPBE": 0.66, "optB86b-vdW": 0.0}, "atoms around the guest (x y z from it, Å)": "C 1.08 1.12 -1.09; C -1.09 1.12 1.09; N 1.12 -1.07 1.11; N -1.12 -1.07 -1.11; Ti 1.30 -1.19 -1.27; Ti -1.30 -1.19 1.27; Ti 1.22 1.33 1.25; Ti -1.22 1.33 -1.25"}, "the highest saddle, in r²SCAN": {"on a hop in which": "the guest moves 1.24 Å", "guest's nearest atoms' distances, Å": {"N": [1.8], "C": [1.81, 2.29, 2.29], "Ti": [1.85, 2.26]}, "guest's Bader charge, e": 0.29, "guest's Bader volume, Å³": 9.0, "guest's moment, μB": 0.0, "relaxation volume, Å³": 15.9, "atoms around the guest (x y z from it, Å)": "N 1.62 0.00 0.77; C -0.75 0.00 -1.65; Ti -1.34 0.00 1.28; Ti 1.55 0.00 -1.65; C -0.76 2.03 0.72; C -0.76 -2.04 0.72; Ti 1.41 2.10 0.74; Ti 1.41 -2.10 0.74; Ti -0.73 2.10 -1.44; Ti -0.73 -2.10 -1.44; N 1.44 2.14 -1.48; N 1.44 -2.14 -1.48; N -0.72 0.00 3.07; N -3.12 0.00 0.67; Ti 1.41 0.00 2.90; Ti -2.89 0.00 -1.47"}, "path": {"about": "Energies here are r²SCAN's with the quicker settings, over form A, which is the lowest with the final ones. These hops can be repeated without end, and each round advances the guest by 2.14 Å along [1 0 0] on average.", "forms": {"A": {"energy, eV": 0.0, "form": "The guest lies off the sites, 1.83 Å from the nearest."}, "B": {"energy, eV": 0.07, "form": "The guest lies off the sites, 1.24 Å from the nearest."}}, "hops": [{"from": "A", "to": "B", "in which": "the guest moves 0.64 Å", "top, eV": 0.12}, {"from": "B", "to": "B", "in which": "the guest moves 1.24 Å", "top, eV": 0.41}, {"from": "B", "to": "A", "in which": "the guest moves 0.64 Å", "top, eV": 0.12}]}, "run_times": ["r²SCAN relaxation of the perfect supercell, in our DFT code (128 atoms): 63 s on 16 vCPUs (AMD EPYC).", "r²SCAN single points at the full cutoff, on the fine mesh with a search for lower electronic states, and on the coarse mesh, in our DFT code (128 atoms): 909 s on 16 vCPUs (AMD EPYC).", "single points in PBEsol, RPBE, optB86b-vdW, in our DFT code (128 atoms): 143 s on 8 vCPUs (AMD EPYC).", "relaxations of a reference crystal or molecule in each functional, in our DFT code, 10 runs (2 to 8 atoms): 5 to 119 s each on 8 vCPUs (AMD EPYC).", "a search for forms and paths with the learned potential PET-OMat-S 1.0, which only proposes structures (129 atoms): 846 s on 8 vCPUs (AMD EPYC).", "a stretch of the search for the lowest path, which is many r²SCAN relaxations and elastic bands, in our DFT code (129 atoms): 354 s on one H100.", "r²SCAN single points at the full cutoff, on the fine mesh with a search for lower electronic states, and on the coarse mesh, in our DFT code, 5 runs (129 atoms): 30 to 39 s each on one H100.", "single points in PBEsol, RPBE, optB86b-vdW, in our DFT code (129 atoms): 73 s on one H100."]}